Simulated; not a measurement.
{"formula": "Mg2Zr3Au3", "space_group": "P6_3/mcm", "property": "plasma frequency and Fermi velocity", "method": {"name": "r²SCAN", "program": "The DFT code and BoltzTraP2 26.3.1", "known_error": "In our tests on 28 metals, its plasma frequencies missed the measured ones by 13% in the median and were mostly too high, most of all in the magnets Fe and FeSn, at 1.7 and 2.6 times the measured."}, "notes": ["BoltzTraP2 interpolated the bands from 144 irreducible k-points. The sums over the Fermi surface are at 300 K, without spin–orbit coupling. The plasma frequency is Drude's, unscreened. All electrons are taken to have one mean free path λ, which isn't calculated. Correlations that make electrons heavier are left out."], "values": {"plasma_frequency_eV": 2.13, "rms_fermi_velocity_1e5_m_per_s": 2.6, "resistivity_times_mean_free_path_1e-16_ohm_m2": 30.3, "lowest_plasma_frequency_eV": 1.69, "highest_plasma_frequency_eV": 2.81, "resistivity_times_mean_free_path_along_best_axis_1e-16_ohm_m2": 18.9, "resistivity_times_mean_free_path_along_worst_axis_1e-16_ohm_m2": 43.4}, "structure": {"cell": {"a": 8.189, "c": 5.449}, "sites": [["Mg", "4d", "1/3", "2/3", 0], ["Zr", "6g", 0.2511, 0, 0.25], ["Au", "6g", 0.6031, 0, 0.25]], "relaxed_in": "r²SCAN", "starting_structure": "a guess, made by putting other elements into another crystal's structure, and relaxing or resizing it with learned potentials"}, "ground_state": {"method": "r²SCAN", "program": "dft", "energy_above_hull_meV_per_atom": 6, "magnetic_order": "none"}, "notes_on_the_results": {"notes": ["The plasma frequency is 1.69 eV in the ab plane and 2.81 along c, with a root mean square of 2.13. On their own k-mesh, these sums have 0.51 states per eV and atom at the Fermi level.", "The resistivity times λ is 43.4 × 10⁻¹⁶ Ω m² in the ab plane and 18.9 along c, with a harmonic mean of 30.3."]}, "run_times": {"this_property": ["r²SCAN single point with band energies, 5 runs (16 atoms, 175 k-points): from 13 s (bands at 35 k-points) to 37 s (bands at 320 k-points) on 16 vCPUs (AMD EPYC), summing to 2.0 min.", "BoltzTraP2, band interpolation and Boltzmann transport, 3 runs (16 atoms): from 3 s (12 bands, 35 irreducible k-points) to 3 s (13 bands, 144 irreducible k-points) on 4 vCPUs (Intel Xeon), summing to 9 s.", "Together these used 33 vCPU-minutes."]}}